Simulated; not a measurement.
{"material": "Fm-3m MnS(100) on R3m InSe(0001)", "family": "junctions of semiconductors and insulators", "design": {"substrate": "InSe R3m", "film": "MnS", "fit": 1}, "method": "One abrupt interface between two stoichiometric slabs in vacuum, at 0 K, with the film strained to the substrate. Indices are on the axes of each space group's standard setting. Each crystal was relaxed beforehand in r²SCAN+rVV10 in VASP. The learned potential PET-MAD ranked its faces and endings, and with D3 chose the arrangement, and but for magnetic metals and some other magnets set the film's thinning and inner displacements and each slab's far face, which DFT holds as they are. r²SCAN+rVV10 in our DFT code (PAW, 480 eV, dipole correction) relaxed up to 6 Å on each side of the interface, and the same atoms of each slab alone, for up to three pairs of endings. The values are those of the pair with the highest work of separation less the cost of its two cuts, which is the potential's less what the bare slabs gain in DFT. Band edges are those of the unstrained bulk crystals in HSE06, plus any spin–orbit shift from r²SCAN in VASP, lined up by the atoms' potentials in each slab's middle, and followed to the interface along any field there.", "check_against_measurements": {"summary": "The valence offsets were compared with published measurements on 103 pairs, whatever face was measured, and the conduction offsets on 40, many of them derived from measured gaps. They were 0.91 and 0.93 eV off (root mean square). Half of the valence offsets were within 0.38 eV, but 19 missed by over 1 eV, and the worst by 3.9 eV. Sorted afterwards, those with a face that is said to be made neutral by a partly filled plane, or with a warning of a field, did no better than predicting no change, and those with a gap of over 6 eV were about 1.2 eV off. The work and the dipole are unchecked. About a fifth of the library was added after this comparison: most of its magnets, ordered alloys and semimetals, every crystal of over 24 atoms, and those with Pr, Nd or a noble gas.", "properties": {"valence offset": {"bar": "missed, with a mean error in a change of 0.92 eV, against a bar of 0.35 and 1.76 for predicting no change", "least_change_taken_as_resolved": "0.95 eV"}, "conduction offset": {"bar": "missed, with a mean error in a change of 0.70 eV, against a bar of 0.35 and 1.42 for predicting no change", "least_change_taken_as_resolved": "0.95 eV"}}}, "known_limit": "Our DFT code often warns that a k-mesh, which is shifted off Γ, lacks the crystal's symmetry. For 107 bulk crystals with that warning, the HSE06 gaps were within 0.1 eV of VASP's. Its effect on the slabs is untested.", "warnings": ["HSE06 can miss a magnet's gap by over 1 eV. It makes those of iron(III)'s and chromium(III)'s oxides too wide, and those of manganese(II)'s compounds too narrow.", "Nothing tests how far the two crystals would react in time, or whether this interface could be grown. Other faces, endings or oxygen contents can give very different values."], "caution": "Some of these results are doubtful; see the notes after them.", "substrate": {"formula": "InSe", "space_group": "R3m", "lattice_lengths_A": [4.022, 4.022, 25.297], "face": "(0001)", "cells_in_the_ending": 1, "outer_planes_before_relaxing": "Se, In at 1.3 Å", "on_the_relaxed_bare_face": "each element's outermost atom lies at a depth of 0.0 Å for Se and 1.3 Å for In", "hse06_gap_eV": 1.12, "r2scan_rvv10_gap_without_spin_orbit_coupling_eV": 0.8, "spin_orbit_coupling_included": true, "bare_ionisation_energy_eV": 5.68, "bare_electron_affinity_eV": 4.55}, "film": {"formula": "MnS", "space_group": "Fm-3m", "lattice_lengths_A": [5.145, 5.145, 5.145], "face": "(100)", "cells_in_the_ending": 1, "outer_planes_before_relaxing": "Mn₂S₂, Mn₂S₂ at 2.6 Å", "on_the_relaxed_bare_face": "each element's outermost atom lies at a depth of 0.0 Å for S and 0.3 Å for Mn", "space_group_note": "The group is that without the spins. The cell was relaxed in a magnetic order of lower symmetry.", "note": "The lattice lengths are the unstrained crystal's, and the bare levels the strained film's.", "hse06_gap_eV": 2.82, "r2scan_rvv10_gap_without_spin_orbit_coupling_eV": 1.64, "spin_orbit_coupling_included": false, "bare_ionisation_energy_eV": 5.38, "bare_electron_affinity_eV": 2.56}, "fit": "4 cells of MnS(100) on 7 of InSe(0001), with [011] along [10-10], in 98.1 Å² and 196 atoms; the film is strained by −3.1% and −4.5% in the plane and +2.4% along its normal", "values": {"valence_offset_eV": 0.45, "conduction_offset_eV": 2.15, "work_of_separation_J_per_m2": 0.35, "shortest_distance_across_A": 3.22, "interface_dipole_eV": 0.15, "alignment": "staggered (type II), with the lower conduction edge in InSe and the higher valence edge in MnS"}, "standard_errors": {"valence_offset_eV": 0.2, "conduction_offset_eV": 0.2, "interface_dipole_eV": 0.2}, "definitions": {"valence_offset_eV": "The film's valence edge less the substrate's.", "conduction_offset_eV": "The film's conduction edge less the substrate's.", "work_of_separation_J_per_m2": "The energy to part the interface into two relaxed slabs, with the film still strained.", "shortest_distance_across_A": "The shortest distance between an atom of the substrate and one of the film.", "interface_dipole_eV": "How far joining raises the film's levels against the substrate's, from where a common vacuum level puts them.", "standard_errors": "Rough allowances for tied endings, a field in a slab, charge in r²SCAN's bands or a semimetal's gap on the k-mesh. They aren't statistical, and leave out the method's own error."}, "search": ["the learned potential PET-MAD, with D3's dispersion, relaxed 32 placings, and has a work of separation of 0.36 J/m² for this one", "InSe ends, before relaxing and in one cell of its face, in Se, In at 1.3 Å", "MnS ends, before relaxing and in one cell of its face, in Mn₂S₂, Mn₂S₂ at 2.6 Å", "the potential has no spin, and was given Mg in place of Mn"], "other_endings": [], "bonding": "shortest distance across 3.22 Å (Mn–Se, the film's atom first); contacts within 1.17 times their covalent radii and 0.7 Å of both atoms' shortest: none", "magnetism": ["bulk MnS is antiferromagnetic, with 4.3 µB on Mn, which came lowest from 3 collinear starts in VASP's r²SCAN before it was relaxed, by 76 meV for each magnetic atom; longer and non-collinear orders weren't tried, and the real crystal's may differ", "in our DFT code's spheres, which differ from VASP's, its magnetic atoms nearest the interface have 4.2 µB on Mn, against 4.2 µB on Mn at the bare face; inside the slab they have 4.2 µB on Mn", "MnS's cells are counted as magnetic ones, and its slab's moments needn't cancel", "with spins started as in the bulk, the joined cell has 0.0 µB, and its parts 0.0"], "moments_of_the_structures_atoms_bohr_magnetons": [0.0, -0.0, -0.0, 0.0, -0.0, -0.0, 0.0, 0.0, 0.0, 0.0, -0.0, -0.0, 0.0, -0.0, -0.0, 0.0, 0.0, -0.0, -0.0, -0.0, 0.0, -0.0, 0.0, 0.0, 0.0, -0.0, -0.0, 0.0, 0.0, 0.0, 0.0, 0.0, -0.0, 0.0, 0.0, 0.0, 0.0, -0.0, -0.0, 0.0, -0.0, 0.0, 0.0, 0.0, -0.0, 0.0, -0.0, 0.0, 0.0, -0.0, -0.0, 0.0, 0.0, -0.0, 0.0, 0.0, 0.0, -0.0, -0.0, -0.0, 0.0, -0.0, -0.0, 0.0, 0.0, -0.0, -0.0, -0.0, 0.0, -0.0, -0.0, -0.0, 0.0, -0.0, -0.0, 0.0, 0.0, 0.0, -0.0, -0.0, -0.0, -0.0, 0.0, 0.0, 4.21, 0.03, -4.2, -0.03, 4.19, -0.01, -4.19, 0.01, 4.18, 0.0, -4.18, -0.0, 4.18, -0.0, -4.18, 0.0, 4.18, -0.0, -4.17, 0.0, 4.18, 0.01, -4.18, -0.01, 4.19, -0.02, -4.18, 0.02, 4.21, 0.03, -4.2, -0.03, 4.19, -0.01, -4.19, 0.01, 4.18, 0.0, -4.18, -0.0, 4.18, -0.0, -4.18, 0.0, 4.18, -0.0, -4.18, 0.0, 4.18, 0.01, -4.18, -0.01, 4.17, -0.02, -4.17, 0.02, 4.21, 0.03, -4.2, -0.03, 4.19, -0.01, -4.19, 0.01, 4.18, 0.0, -4.18, -0.0, 4.18, -0.0, -4.18, 0.0, 4.18, -0.0, -4.18, 0.0, 4.18, 0.0, -4.18, -0.01, 4.18, -0.02, -4.18, 0.02, 4.21, 0.03, -4.2, -0.03, 4.19, -0.01, -4.19, 0.01, 4.18, 0.0, -4.18, -0.0, 4.18, -0.0, -4.18, 0.0, 4.18, -0.0, -4.18, 0.0, 4.18, 0.01, -4.18, -0.0, 4.19, -0.02, -4.19, 0.02], "structure": {"cell_A": [[0.0, 6.966, 0.0], [-14.077, -3.483, 0.0], [0.0, 0.0, 56.0]], "symbols": "Se In In Se Se In In Se Se In In Se Se In In Se Se In In Se Se In In Se Se In In Se Se In In Se Se In In Se Se In In Se Se In In Se Se In In Se Se In In Se Se In In Se Se In In Se Se In In Se Se In In Se Se In In Se Se In In Se Se In In Se Se In In Se Mn S Mn S Mn S Mn S Mn S Mn S Mn S Mn S Mn S Mn S Mn S Mn S Mn S Mn S Mn S Mn S Mn S Mn S Mn S Mn S Mn S Mn S Mn S Mn S Mn S Mn S Mn S Mn S Mn S Mn S Mn S Mn S Mn S Mn S Mn S Mn S Mn S Mn S Mn S Mn S Mn S Mn S Mn S Mn S Mn S Mn S Mn S Mn S Mn S Mn S Mn S Mn S Mn S Mn S Mn S Mn S", "substrate_atoms": 84, "positions_from_the_learned_potential_A": [[-10.05, 3.49, 7.32], [-12.06, 2.33, 8.6], [-12.07, 2.32, 11.39], [-8.04, 0.0, 12.66], [-12.07, 2.32, 15.77], [-10.06, 1.16, 17.04], [-10.06, 1.16, 19.83], [-12.07, 2.32, 21.1], [-10.06, 1.16, 24.2], [-12.07, 0.0, 25.47], [-14.06, 3.45, 28.26], [-10.09, 1.14, 29.52], [-6.03, 3.49, 7.32], [-8.04, 2.33, 8.6], [-8.04, 2.32, 11.39], [-4.02, 0.0, 12.66], [-8.04, 2.32, 15.77], [-6.03, 1.16, 17.04], [-6.03, 1.16, 19.83], [-8.04, 2.32, 21.1], [-6.03, 1.16, 24.2], [-8.05, -0.0, 25.46], [-10.03, 3.46, 28.26], [-6.04, 1.14, 29.49], [-8.04, 0.01, 7.32], [-10.05, -1.15, 8.6], [-10.06, -1.16, 11.39], [-6.03, 3.48, 12.66], [-10.06, -1.16, 15.77], [-8.04, 4.64, 17.04], [-8.04, 4.64, 19.83], [-10.06, -1.16, 21.1], [-8.04, 4.64, 24.2], [-10.05, 3.49, 25.47], [-12.09, -0.03, 28.26], [-8.02, 4.62, 29.55], [-2.01, 3.49, 7.32], [-4.02, 2.33, 8.6], [-4.02, 2.32, 11.39], [-0.0, 0.0, 12.66], [-4.02, 2.32, 15.77], [-2.01, 1.16, 17.04], [-2.01, 1.16, 19.83], [-4.02, 2.32, 21.1], [-2.01, 1.16, 24.2], [-4.02, -0.0, 25.46], [-6.02, 3.47, 28.26], [-1.99, 1.14, 29.5], [-4.02, 0.01, 7.32], [-6.03, -1.15, 8.6], [-6.03, -1.16, 11.39], [-2.01, 3.48, 12.66], [-6.03, -1.16, 15.77], [-4.02, 4.64, 17.04], [-4.02, 4.64, 19.83], [-6.03, -1.16, 21.1], [-4.02, 4.64, 24.2], [-6.03, 3.49, 25.47], [-8.06, -0.04, 28.26], [-4.02, 4.62, 29.56], [-12.06, 0.01, 7.32], [-14.07, -1.15, 8.6], [-0.0, 2.32, 11.39], [-10.06, 3.48, 12.66], [-0.0, 2.32, 15.77], [-12.07, -2.32, 17.04], [-12.07, -2.32, 19.83], [0.0, 2.32, 21.1], [-12.07, -2.32, 24.2], [-14.07, 3.48, 25.46], [-2.02, 3.46, 28.26], [-12.03, -2.34, 29.53], [-14.07, -3.48, 7.32], [-2.01, 5.81, 8.6], [-2.01, 5.81, 11.39], [-12.07, 0.0, 12.66], [-2.01, 5.81, 15.77], [-14.08, 1.16, 17.04], [0.0, 4.64, 19.83], [-2.01, 5.81, 21.1], [-0.0, 4.64, 24.2], [-2.01, 3.49, 25.47], [-4.02, -0.04, 28.25], [-0.03, 4.62, 29.55], [-11.15, 1.15, 48.46], [-9.39, -0.6, 48.68], [-7.64, 1.15, 48.46], [-12.91, -0.6, 48.68], [-9.39, -0.59, 46.01], [-7.63, 1.15, 45.9], [-12.91, -0.59, 46.01], [-11.15, 1.15, 45.9], [-7.63, 1.15, 43.27], [-12.91, -0.59, 43.27], [-11.15, 1.15, 43.27], [-9.39, -0.59, 43.27], [-12.9, -0.59, 40.64], [-11.14, 1.15, 40.64], [-9.38, -0.59, 40.64], [-7.62, 1.15, 40.64], [-11.12, 1.15, 38.0], [-9.36, -0.59, 38.0], [-7.6, 1.15, 38.0], [-12.88, -0.59, 38.0], [-9.36, -0.6, 35.28], [-7.6, 1.15, 35.38], [-12.89, -0.59, 35.28], [-11.12, 1.15, 35.37], [-0.56, 4.63, 32.76], [-12.88, -0.6, 32.65], [-11.12, 1.15, 32.81], [-9.36, -0.6, 32.65], [-4.12, 1.15, 48.46], [-2.35, 6.37, 48.68], [-0.6, 1.15, 48.46], [-5.88, -0.6, 48.68], [-2.35, 6.37, 46.01], [-0.59, 1.15, 45.9], [-5.87, -0.59, 46.01], [-4.11, 1.15, 45.9], [-0.59, 1.15, 43.27], [-5.87, -0.59, 43.27], [-4.11, 1.15, 43.27], [-2.35, 6.37, 43.27], [-5.86, -0.59, 40.64], [-4.1, 1.15, 40.64], [-2.34, 6.37, 40.64], [-0.58, 1.15, 40.64], [-4.08, 1.15, 38.0], [-2.32, 6.37, 38.0], [-0.56, 1.15, 38.0], [-5.84, -0.59, 38.0], [-2.33, 6.36, 35.28], [-0.57, 1.15, 35.38], [-5.85, -0.6, 35.28], [-4.09, 1.15, 35.38], [-7.6, 1.15, 32.84], [-5.85, -0.6, 32.64], [-4.09, 1.15, 32.85], [-2.33, 6.37, 32.65], [-11.15, -2.34, 48.46], [-9.39, 2.89, 48.68], [-7.64, 4.63, 48.46], [-12.91, 2.89, 48.68], [-9.39, 2.89, 46.01], [-7.63, 4.63, 45.9], [-12.91, 2.89, 46.01], [-11.15, -2.34, 45.9], [-7.63, 4.63, 43.27], [-12.91, 2.89, 43.27], [-11.15, -2.33, 43.27], [-9.39, 2.89, 43.27], [-12.9, 2.89, 40.64], [-11.14, -2.33, 40.64], [-9.38, 2.89, 40.64], [-7.62, 4.63, 40.64], [-11.12, -2.33, 38.0], [-9.36, 2.89, 38.0], [-7.6, 4.63, 38.0], [-12.88, 2.89, 38.0], [-9.36, 2.89, 35.28], [-7.61, 4.63, 35.37], [-12.88, 2.89, 35.28], [-11.13, -2.34, 35.37], [-0.58, 1.15, 32.83], [-12.88, 2.89, 32.65], [-11.13, -2.34, 32.79], [-9.37, 2.89, 32.65], [-4.12, 4.63, 48.46], [-2.35, 2.89, 48.68], [-0.6, 4.63, 48.46], [-5.88, 2.89, 48.68], [-2.35, 2.89, 46.01], [-0.59, 4.63, 45.9], [-5.87, 2.89, 46.01], [-4.11, 4.63, 45.9], [-0.59, 4.63, 43.27], [-5.87, 2.89, 43.27], [-4.11, 4.63, 43.27], [-2.35, 2.89, 43.27], [-5.86, 2.89, 40.64], [-4.1, 4.63, 40.64], [-2.34, 2.89, 40.64], [-0.58, 4.63, 40.64], [-4.08, 4.63, 38.0], [-2.32, 2.89, 38.0], [-0.56, 4.63, 38.0], [-5.84, 2.89, 38.0], [-2.33, 2.9, 35.28], [-0.56, 4.63, 35.37], [-5.85, 2.9, 35.28], [-4.09, 4.63, 35.36], [-7.61, 4.63, 32.75], [-5.85, 2.89, 32.65], [-4.09, 4.63, 32.74], [-2.33, 2.89, 32.65]], "relaxed_positions_A": [[-10.05, 3.49, 7.32], [-12.06, 2.33, 8.6], [-12.07, 2.32, 11.39], [-8.04, 0.0, 12.66], [-12.07, 2.32, 15.77], [-10.06, 1.16, 17.04], [-10.06, 1.16, 19.83], [-12.07, 2.32, 21.1], [-10.06, 1.16, 24.2], [-12.07, -0.0, 25.47], [-14.06, 3.45, 28.26], [-10.08, 1.14, 29.52], [-6.03, 3.49, 7.32], [-8.04, 2.33, 8.6], [-8.04, 2.32, 11.39], [-4.02, 0.0, 12.66], [-8.04, 2.32, 15.77], [-6.03, 1.16, 17.04], [-6.03, 1.16, 19.83], [-8.04, 2.32, 21.1], [-6.03, 1.16, 24.2], [-8.05, -0.0, 25.47], [-10.04, 3.46, 28.26], [-6.04, 1.14, 29.49], [-8.04, 0.01, 7.32], [-10.05, -1.15, 8.6], [-10.06, -1.16, 11.39], [-6.03, 3.48, 12.66], [-10.06, -1.16, 15.77], [-8.04, 4.64, 17.04], [-8.04, 4.64, 19.83], [-10.06, -1.16, 21.1], [-8.04, 4.64, 24.2], [-10.05, 3.48, 25.47], [-12.09, -0.02, 28.26], [-8.02, 4.62, 29.55], [-2.01, 3.49, 7.32], [-4.02, 2.33, 8.6], [-4.02, 2.32, 11.39], [0.0, 0.0, 12.66], [-4.02, 2.32, 15.77], [-2.01, 1.16, 17.04], [-2.01, 1.16, 19.83], [-4.02, 2.32, 21.1], [-2.01, 1.16, 24.2], [-4.02, -0.0, 25.47], [-6.02, 3.47, 28.26], [-1.99, 1.14, 29.49], [-4.02, 0.01, 7.32], [-6.03, -1.15, 8.6], [-6.03, -1.16, 11.39], [-2.01, 3.48, 12.66], [-6.03, -1.16, 15.77], [-4.02, 4.64, 17.04], [-4.02, 4.64, 19.83], [-6.03, -1.16, 21.1], [-4.02, 4.64, 24.2], [-6.03, 3.49, 25.47], [-8.06, -0.03, 28.26], [-4.02, 4.62, 29.56], [-12.06, 0.01, 7.32], [-14.07, -1.15, 8.6], [0.0, 2.32, 11.39], [-10.06, 3.48, 12.66], [0.0, 2.32, 15.77], [-12.07, -2.32, 17.04], [-12.07, -2.32, 19.83], [0.0, 2.32, 21.1], [-12.07, -2.32, 24.2], [-14.07, 3.48, 25.47], [-2.02, 3.47, 28.26], [-12.04, -2.34, 29.52], [-14.07, -3.48, 7.32], [-2.01, 5.81, 8.6], [-2.01, 5.81, 11.39], [-12.07, 0.0, 12.66], [-2.01, 5.81, 15.77], [-14.08, 1.16, 17.04], [0.0, 4.64, 19.83], [-2.01, 5.81, 21.1], [0.0, 4.64, 24.2], [-2.01, 3.49, 25.47], [-4.02, -0.04, 28.26], [-0.02, 4.63, 29.55], [-11.15, 1.14, 48.43], [-9.39, -0.6, 48.65], [-7.63, 1.14, 48.43], [-12.91, -0.6, 48.65], [-9.39, -0.6, 45.98], [-7.63, 1.14, 45.87], [-12.91, -0.6, 45.98], [-11.15, 1.14, 45.87], [-7.63, 1.15, 43.24], [-12.91, -0.6, 43.24], [-11.15, 1.15, 43.24], [-9.39, -0.6, 43.24], [-12.89, -0.6, 40.61], [-11.14, 1.15, 40.61], [-9.38, -0.6, 40.61], [-7.62, 1.15, 40.61], [-11.12, 1.15, 37.97], [-9.36, -0.6, 37.97], [-7.6, 1.15, 37.97], [-12.88, -0.6, 37.97], [-9.39, -0.6, 35.25], [-7.62, 1.15, 35.37], [-12.91, -0.59, 35.26], [-11.14, 1.15, 35.36], [-0.54, 4.63, 32.8], [-12.87, -0.6, 32.64], [-11.09, 1.15, 32.84], [-9.35, -0.6, 32.64], [-4.12, 1.14, 48.43], [-2.35, 6.37, 48.65], [-0.6, 1.14, 48.43], [-5.87, -0.6, 48.65], [-2.35, 6.37, 45.98], [-0.59, 1.14, 45.87], [-5.87, -0.6, 45.98], [-4.11, 1.14, 45.87], [-0.59, 1.15, 43.24], [-5.87, -0.6, 43.24], [-4.11, 1.15, 43.24], [-2.35, 6.37, 43.24], [-5.86, -0.6, 40.61], [-4.1, 1.15, 40.61], [-2.34, 6.37, 40.61], [-0.58, 1.15, 40.61], [-4.08, 1.15, 37.97], [-2.32, 6.37, 37.97], [-0.56, 1.15, 37.97], [-5.84, -0.6, 37.97], [-2.35, 6.36, 35.25], [-0.59, 1.15, 35.37], [-5.87, -0.6, 35.25], [-4.1, 1.15, 35.37], [-7.57, 1.15, 32.87], [-5.83, -0.59, 32.63], [-4.05, 1.15, 32.88], [-2.31, 6.37, 32.63], [-11.15, -2.34, 48.43], [-9.39, 2.88, 48.65], [-7.63, 4.63, 48.43], [-12.91, 2.88, 48.65], [-9.39, 2.89, 45.98], [-7.63, 4.63, 45.87], [-12.91, 2.89, 45.98], [-11.15, -2.34, 45.87], [-7.63, 4.63, 43.24], [-12.91, 2.89, 43.24], [-11.15, -2.34, 43.24], [-9.39, 2.89, 43.24], [-12.89, 2.89, 40.61], [-11.14, -2.34, 40.61], [-9.38, 2.89, 40.61], [-7.62, 4.63, 40.61], [-11.12, -2.34, 37.97], [-9.36, 2.89, 37.97], [-7.6, 4.63, 37.97], [-12.88, 2.89, 37.97], [-9.39, 2.89, 35.26], [-7.63, 4.63, 35.35], [-12.91, 2.89, 35.26], [-11.14, -2.34, 35.36], [-0.54, 1.15, 32.86], [-12.87, 2.89, 32.64], [-11.1, -2.34, 32.83], [-9.35, 2.89, 32.64], [-4.12, 4.63, 48.43], [-2.35, 2.88, 48.65], [-0.6, 4.63, 48.43], [-5.87, 2.88, 48.65], [-2.35, 2.89, 45.98], [-0.59, 4.63, 45.87], [-5.87, 2.89, 45.98], [-4.11, 4.63, 45.87], [-0.59, 4.63, 43.24], [-5.87, 2.89, 43.24], [-4.11, 4.63, 43.24], [-2.35, 2.89, 43.24], [-5.86, 2.89, 40.61], [-4.1, 4.63, 40.61], [-2.34, 2.89, 40.61], [-0.58, 4.63, 40.61], [-4.08, 4.63, 37.97], [-2.32, 2.89, 37.97], [-0.56, 4.63, 37.97], [-5.84, 2.89, 37.97], [-2.35, 2.89, 35.25], [-0.58, 4.63, 35.35], [-5.87, 2.9, 35.25], [-4.1, 4.63, 35.35], [-7.58, 4.63, 32.79], [-5.83, 2.88, 32.64], [-4.06, 4.63, 32.78], [-2.31, 2.88, 32.64]], "largest_force_eV_per_A": 0.055}, "notes_on_the_results": {"warnings": ["In r²SCAN's narrower gaps the two crystals' bands overlap, so charge that passes between them may make the offsets too small."]}, "run_times": ["structure search with the learned potential PET-MAD and D3 (196 atoms): 208 s on 16 vCPUs (AMD EPYC).", "r²SCAN+rVV10 potentials and edges of a bulk crystal in our DFT code, 2 runs (4 atoms): 8 s each on 16 vCPUs (AMD EPYC, Intel Xeon).", "HSE06 band edges of a bulk crystal in our DFT code, 2 runs (4 atoms): 10 to 13 s each on 16 vCPUs (AMD EPYC, Intel Xeon).", "r²SCAN+rVV10 relaxation of a slab in our DFT code (196 atoms): 1,221 s on 60 vCPUs (Intel Xeon).", "r²SCAN+rVV10 single point of a slab in our DFT code (196 atoms): 550 s on 60 vCPUs (Intel Xeon).", "r²SCAN+rVV10 relaxation of a slab in our DFT code, 2 runs (84 to 112 atoms): 75 to 391 s each on 16 vCPUs (AMD EPYC, Intel Xeon).", "r²SCAN+rVV10 single point of a slab in our DFT code, 2 runs (84 to 112 atoms): 91 to 140 s each on 16 vCPUs (AMD EPYC)."]}